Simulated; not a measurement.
{"material": "P-43m Cu₃NbS₄(110) on Pnma LaFeO₃(100)", "family": "junctions of semiconductors and insulators", "design": {"substrate": "LaFeO3", "film": "Cu3NbS4", "fit": 1}, "method": "One abrupt interface between two stoichiometric slabs in vacuum, at 0 K, with the film strained to the substrate. Indices are on the axes of each space group's standard setting. Each crystal was relaxed beforehand in r²SCAN+rVV10 in VASP. The learned potential PET-MAD ranked its faces and endings, and with D3 chose the arrangement, and but for magnetic metals and some other magnets set the film's thinning and inner displacements and each slab's far face, which DFT holds as they are. r²SCAN+rVV10 in our DFT code (PAW, 480 eV, dipole correction) relaxed up to 6 Å on each side of the interface, and the same atoms of each slab alone, for up to three pairs of endings. The values are those of the pair with the highest work of separation less the cost of its two cuts, which is the potential's less what the bare slabs gain in DFT. That pair's bare film is then compared, by its shape, with a table, made once beforehand, of the substrates that this library's calculations relaxed for the same cut of its face. Here the most like of them lies clearly above the lowest in a cell that tiles this one, of those with no more paired anions. So the film is also started from that lowest slab, strained to fit, and relaxed and run in the same way as the search's. It ends 0.20 J/m² lower, so the work of separation, the film's bare levels and the dipole are that film's. The field that carries the film's band edges to the interface in the joined cell is still fitted with the search's own film. Band edges are those of the unstrained bulk crystals in HSE06, plus any spin–orbit shift, lined up by the atoms' potentials in each slab's middle, and followed to the interface along any field there. The spin–orbit shifts of Cu₃NbS₄ are from r²SCAN in VASP.", "check_against_measurements": {"summary": "The valence offsets were compared with published measurements on 103 pairs, whatever face was measured, and the conduction offsets on 40, many of them derived from measured gaps. They were 0.91 and 0.93 eV off (root mean square). Half of the valence offsets were within 0.38 eV, but 19 missed by over 1 eV, and the worst by 3.9 eV. Sorted afterwards, those with a face that is said to be made neutral by a partly filled plane, or with a warning of a field, did no better than predicting no change, and those with a gap of over 6 eV were about 1.2 eV off. The work and the dipole are unchecked. About a fifth of the library was added after this comparison: most of its magnets, ordered alloys and semimetals, every crystal of over 24 atoms, and those with Pr, Nd or a noble gas.", "properties": {"valence offset": {"bar": "missed, with a mean error in a change of 0.92 eV, against a bar of 0.35 and 1.76 for predicting no change", "least_change_taken_as_resolved": "0.95 eV"}, "conduction offset": {"bar": "missed, with a mean error in a change of 0.70 eV, against a bar of 0.35 and 1.42 for predicting no change", "least_change_taken_as_resolved": "0.95 eV"}}}, "warnings": ["HSE06 can miss a magnet's gap by over 1 eV. It makes those of iron(III)'s and chromium(III)'s oxides too wide, and those of manganese(II)'s compounds too narrow.", "Nothing tests how far the two crystals would react in time, or whether this interface could be grown. Other faces, endings or oxygen contents can give very different values."], "caution": "Some of these results are doubtful; see the notes after them.", "substrate": {"formula": "LaFeO3", "space_group": "Pnma", "lattice_lengths_A": [5.544, 7.82, 5.533], "face": "(100)", "cells_in_the_ending": 1, "outer_planes_before_relaxing": "O, O at 0.4 Å, LaFe₂O₂ at 1.5 Å, La at 1.7 Å (the cut goes through a plane of O₂, and leaves it partly filled, with O)", "on_the_relaxed_bare_face": "each element's outermost atom lies at a depth of 0.0 Å for O, 1.0 Å for Fe and 1.0 Å for La", "space_group_note": "The group is that without the spins. The cell was relaxed in a magnetic order of lower symmetry.", "hse06_gap_eV": 3.66, "r2scan_rvv10_gap_without_spin_orbit_coupling_eV": 1.7, "spin_orbit_coupling_included": false, "bare_ionisation_energy_eV": 6.64, "bare_electron_affinity_eV": 2.98}, "film": {"formula": "Cu3NbS4", "space_group": "P-43m", "lattice_lengths_A": [5.448, 5.448, 5.448], "face": "(110)", "cells_in_the_ending": 1, "outer_planes_before_relaxing": "CuS, CuNbS₂ at 1.9 Å (the cut goes through a plane of Cu₂S₂, and leaves it partly filled, with CuS)", "on_the_relaxed_bare_face": "each element's outermost atom lies at a depth of 0.0 Å for S, 1.7 Å for Nb and 1.9 Å for Cu", "note": "The lattice lengths are the unstrained crystal's, and the bare levels the strained film's.", "hse06_gap_eV": 2.58, "r2scan_rvv10_gap_without_spin_orbit_coupling_eV": 1.81, "spin_orbit_coupling_included": true, "bare_ionisation_energy_eV": 7.43, "bare_electron_affinity_eV": 4.86}, "fit": "1 cell of Cu₃NbS₄(110) on 1 of LaFeO₃(100), with [001] along [001], in 43.3 Å² and 110 atoms; the film is strained by +1.6% and +1.5% in the plane and −0.9% along its normal", "values": {"valence_offset_eV": 1.35, "conduction_offset_eV": 0.27, "work_of_separation_J_per_m2": 1.03, "shortest_distance_across_A": 1.94, "interface_dipole_eV": 2.15, "alignment": "staggered (type II), with the lower conduction edge in LaFeO₃ and the higher valence edge in Cu₃NbS₄"}, "standard_errors": {"valence_offset_eV": 0.04, "conduction_offset_eV": 0.04, "work_of_separation_J_per_m2": 0.05, "shortest_distance_across_A": 0.02, "interface_dipole_eV": 0.09}, "definitions": {"valence_offset_eV": "The film's valence edge less the substrate's.", "conduction_offset_eV": "The film's conduction edge less the substrate's.", "work_of_separation_J_per_m2": "The energy to part the interface into two relaxed slabs, with the film still strained.", "shortest_distance_across_A": "The shortest distance between an atom of the substrate and one of the film.", "interface_dipole_eV": "How far joining raises the film's levels against the substrate's, from where a common vacuum level puts them.", "standard_errors": "Rough allowances for tied endings or joined cells, a field in a slab, charge in r²SCAN's bands or a semimetal's gap on the k-mesh. They aren't statistical, and leave out the method's own error."}, "search": ["the learned potential PET-MAD, with D3's dispersion, relaxed 48 placings of 2 pairs of endings, and has a work of separation of 1.36 J/m² for this one, against its own bare slabs", "LaFeO₃ ends, before relaxing and in one cell of its face, in O, O at 0.4 Å, LaFe₂O₂ at 1.5 Å, La at 1.7 Å (the cut goes through a plane of O₂, and leaves it partly filled, with O)", "Cu₃NbS₄ ends, before relaxing and in one cell of its face, in CuS, CuNbS₂ at 1.9 Å (the cut goes through a plane of Cu₂S₂, and leaves it partly filled, with CuS)", "the potential has no spin, and was given Ga in place of Fe"], "other_endings": ["with LaFeO₃ ending in O₂, LaFe₂O₂ at 1.2 Å, La at 1.4 Å, O₂ at 2.4 Å, the search's own cells rank 0.10 J/m² behind in the same DFT, and that pair was taken no further", "another pair of endings ties with the first, in this ranking or in the potential's alone, so its values could have come first"], "bonding": "shortest distance across 1.94 Å (Cu–O, the film's atom first); contacts within 1.17 times their covalent radii and 0.7 Å of both atoms' shortest: Cu–O 2.3 per nm² at 1.94 Å, Nb–O 2.3 per nm² at 1.99 Å, S–Fe 2.3 per nm² at 2.44 Å, S–La 6.9 per nm² at 3.02–3.43 Å, Cu–La 2.3 per nm² at 3.72 Å", "magnetism": ["bulk LaFeO₃ is antiferromagnetic, with 4.0 µB on Fe, which came lowest from 4 collinear starts in VASP's r²SCAN before it was relaxed, by 93 meV for each magnetic atom; longer and non-collinear orders weren't tried, and the real crystal's may differ", "in our DFT code's spheres, which differ from VASP's, its magnetic atoms nearest the interface have 3.6 to 3.7 µB on Fe, against 3.6 µB on Fe at the bare face; inside the slab they have 3.7 to 3.8 µB on Fe", "LaFeO₃'s cells are counted as magnetic ones, and its slab's moments needn't cancel", "LaFeO₃'s edges leave out spin–orbit coupling", "with spins started as in the bulk, the joined cell has 0.0 µB, and its parts 0.0"], "moments_of_the_structures_atoms_bohr_magnetons": [-0.19, 0.19, -0.0, 0.01, 3.55, -3.55, -0.08, 0.0, -0.06, 0.06, 0.11, 0.06, -0.0, -0.02, -3.69, 3.69, -0.01, -0.0, -0.03, -0.02, 0.0, -0.03, -0.0, 0.0, 3.78, -3.73, 0.0, -0.0, -0.0, 0.01, 0.01, -0.0, -0.0, -0.0, -3.79, 3.78, -0.0, -0.0, 0.01, -0.0, -0.0, 0.01, 0.0, 0.0, 3.78, -3.76, 0.0, -0.0, -0.01, 0.0, -0.01, -0.02, -0.0, -0.02, -3.74, 3.71, -0.01, -0.0, -0.01, 0.07, -0.02, 0.02, 0.0, 0.01, 3.6, -3.66, 0.01, 0.0, 0.16, -0.09, 0.0, 0.0, 0.0, -0.0, 0.0, -0.0, -0.0, -0.0, 0.0, -0.0, -0.0, -0.0, -0.0, 0.0, -0.0, 0.0, -0.0, -0.0, -0.0, -0.0, 0.0, -0.0, -0.0, -0.0, 0.0, -0.0, -0.0, -0.0, -0.0, 0.0, -0.0, -0.0, -0.01, -0.01, -0.02, -0.01, -0.0, -0.01, -0.06, 0.04], "structure": {"cell_A": [[5.533, 0.0, 0.0], [0.0, 7.82, 0.0], [0.0, 0.0, 51.2]], "symbols": "O O La O Fe Fe O La O O O O La O Fe Fe O La O O O O La O Fe Fe O La O O O O La O Fe Fe O La O O O O La O Fe Fe O La O O O O La O Fe Fe O La O O O O La O Fe Fe O La O O Cu S Cu Nb S S S Cu Cu S Cu Nb S S S Cu Cu S Cu Nb S S S Cu Cu S Cu Nb S S S Cu Cu S Cu Nb S S S Cu", "substrate_atoms": 70, "positions_from_the_learned_potential_A": [[2.05, 3.88, 6.62], [3.83, 0.02, 6.68], [2.92, 5.77, 7.65], [0.18, 1.99, 7.61], [5.36, 0.06, 7.69], [0.41, 3.87, 7.57], [5.29, 5.62, 7.57], [2.82, 1.89, 7.73], [1.28, 4.09, 9.21], [1.49, 7.56, 8.57], [4.06, 3.63, 9.08], [4.36, 0.18, 9.32], [0.02, 5.83, 10.26], [2.35, 1.88, 10.34], [2.78, 0.0, 10.46], [2.73, 3.85, 10.43], [3.07, 5.88, 10.39], [5.48, 2.04, 10.48], [1.25, 4.21, 11.73], [1.2, 7.5, 11.59], [3.97, 3.6, 11.96], [3.97, 0.31, 11.96], [2.73, 5.86, 13.0], [0.41, 1.95, 13.09], [0.0, 0.0, 13.16], [0.0, 3.91, 13.16], [5.12, 5.86, 13.24], [2.8, 1.95, 13.33], [1.56, 4.22, 14.37], [1.56, 7.51, 14.37], [4.33, 3.6, 14.73], [4.33, 0.31, 14.73], [0.04, 5.86, 15.77], [2.35, 1.95, 15.86], [2.77, 0.0, 15.93], [2.77, 3.91, 15.93], [3.18, 5.86, 16.01], [5.5, 1.95, 16.1], [1.21, 4.22, 17.14], [1.21, 7.51, 17.14], [3.97, 3.6, 17.5], [3.97, 0.31, 17.5], [2.73, 5.86, 18.54], [0.41, 1.95, 18.63], [0.0, 0.0, 18.71], [0.0, 3.91, 18.71], [5.12, 5.86, 18.78], [2.8, 1.95, 18.87], [1.56, 4.22, 19.91], [1.56, 7.51, 19.91], [4.31, 3.65, 20.19], [4.34, 0.27, 20.31], [0.05, 5.85, 21.32], [2.41, 1.96, 21.34], [2.76, 0.02, 21.44], [2.79, 3.92, 21.45], [3.14, 5.9, 21.57], [5.52, 1.98, 21.56], [1.36, 4.17, 22.8], [1.18, 7.63, 22.54], [4.05, 3.53, 22.82], [3.87, 0.32, 23.27], [2.79, 5.92, 24.12], [0.34, 2.0, 24.09], [0.09, 0.02, 24.06], [5.42, 3.96, 24.08], [5.14, 5.91, 23.9], [2.7, 2.02, 24.5], [1.45, 7.61, 25.33], [3.95, 3.9, 25.36], [5.14, 6.1, 44.15], [0.83, 4.32, 44.58], [2.14, 4.06, 42.66], [4.9, 3.97, 42.77], [3.56, 5.92, 42.61], [3.51, 2.17, 42.71], [0.67, 3.94, 40.86], [4.84, 2.02, 40.83], [4.95, 5.89, 40.77], [0.7, 0.07, 40.77], [2.12, 0.07, 38.9], [4.89, 0.07, 38.9], [3.55, 1.95, 38.89], [3.54, 6.01, 38.9], [0.7, 0.07, 37.02], [4.9, 5.94, 36.99], [4.91, 2.02, 36.98], [0.7, 3.98, 36.96], [2.12, 3.98, 35.08], [4.89, 3.98, 35.08], [3.55, 5.86, 35.08], [3.54, 2.1, 35.08], [0.7, 3.98, 33.2], [4.9, 2.03, 33.17], [4.91, 5.93, 33.17], [0.7, 0.07, 33.14], [2.12, 0.07, 31.26], [4.89, 0.07, 31.26], [3.55, 1.95, 31.26], [3.54, 6.01, 31.26], [0.74, 0.07, 29.4], [4.91, 5.95, 29.32], [4.87, 2.0, 29.3], [0.41, 3.96, 29.41], [1.83, 3.19, 27.95], [4.64, 4.04, 27.26], [3.82, 6.23, 27.38], [3.53, 1.89, 27.5], [1.18, 4.32, 26.11], [0.31, 6.48, 26.48]], "relaxed_positions_A": [[2.05, 3.88, 6.62], [3.83, 0.02, 6.68], [2.92, 5.77, 7.65], [0.18, 1.99, 7.61], [5.36, 0.06, 7.69], [0.41, 3.87, 7.57], [5.29, 5.62, 7.57], [2.82, 1.89, 7.73], [1.28, 4.09, 9.21], [1.49, 7.56, 8.57], [4.06, 3.63, 9.08], [4.36, 0.18, 9.32], [0.02, 5.83, 10.26], [2.35, 1.88, 10.34], [2.78, 0.0, 10.46], [2.73, 3.85, 10.43], [3.07, 5.88, 10.39], [5.48, 2.04, 10.48], [1.25, 4.21, 11.73], [1.2, 7.5, 11.59], [3.97, 3.6, 11.96], [3.97, 0.31, 11.96], [2.73, 5.86, 13.0], [0.41, 1.95, 13.09], [0.0, 0.0, 13.16], [0.0, 3.91, 13.16], [5.12, 5.86, 13.24], [2.8, 1.95, 13.33], [1.56, 4.22, 14.37], [1.56, 7.51, 14.37], [4.33, 3.6, 14.73], [4.33, 0.31, 14.73], [0.04, 5.86, 15.77], [2.35, 1.95, 15.86], [2.77, 0.0, 15.93], [2.77, 3.91, 15.93], [3.18, 5.86, 16.01], [5.5, 1.95, 16.1], [1.21, 4.22, 17.14], [1.21, 7.51, 17.14], [3.97, 3.6, 17.5], [3.97, 0.31, 17.5], [2.73, 5.86, 18.54], [0.41, 1.95, 18.63], [0.0, 0.0, 18.71], [0.0, 3.91, 18.71], [5.12, 5.86, 18.78], [2.8, 1.95, 18.87], [1.56, 4.22, 19.91], [1.56, 7.51, 19.91], [4.32, 3.63, 20.23], [4.35, 0.28, 20.33], [0.04, 5.85, 21.32], [2.38, 1.96, 21.32], [2.76, 0.02, 21.48], [2.79, 3.92, 21.47], [3.16, 5.9, 21.59], [5.52, 1.97, 21.59], [1.35, 4.19, 22.8], [1.14, 7.63, 22.55], [4.03, 3.5, 22.88], [3.81, 0.33, 23.3], [2.79, 5.91, 24.13], [0.35, 1.98, 24.11], [0.07, 0.0, 24.11], [5.43, 3.95, 24.11], [5.14, 5.91, 23.9], [2.69, 1.99, 24.56], [1.51, 7.59, 25.34], [3.93, 3.92, 25.41], [5.14, 6.11, 44.18], [0.83, 4.33, 44.6], [2.14, 4.06, 42.69], [4.9, 3.98, 42.8], [3.56, 5.93, 42.63], [3.51, 2.17, 42.74], [0.67, 3.94, 40.88], [4.84, 2.03, 40.85], [4.95, 5.9, 40.79], [0.7, 0.07, 40.8], [2.12, 0.08, 38.92], [4.89, 0.08, 38.92], [3.55, 1.95, 38.92], [3.54, 6.02, 38.92], [0.7, 0.07, 37.04], [4.9, 5.94, 37.01], [4.91, 2.02, 37.01], [0.7, 3.99, 36.98], [2.12, 3.99, 35.11], [4.89, 3.98, 35.1], [3.55, 5.86, 35.1], [3.54, 2.11, 35.11], [0.7, 3.98, 33.23], [4.9, 2.03, 33.2], [4.91, 5.93, 33.19], [0.7, 0.08, 33.17], [2.12, 0.08, 31.29], [4.89, 0.08, 31.29], [3.55, 1.95, 31.28], [3.54, 6.02, 31.29], [0.74, 0.09, 29.42], [4.91, 5.97, 29.33], [4.87, 2.01, 29.33], [0.42, 3.97, 29.45], [1.8, 3.13, 27.98], [4.63, 4.05, 27.27], [3.85, 6.27, 27.37], [3.52, 1.89, 27.53], [1.18, 4.34, 26.15], [0.34, 6.52, 26.47]], "largest_force_eV_per_A": 0.054}, "notes_on_the_results": {"warnings": ["LaFeO₃'s bare levels, and so the dipole, are those of its partly filled plane, and may be far from a real surface's. So may the line-up, where the crystals hardly bond.", "Cu₃NbS₄'s bare levels, and so the dipole, are those of its partly filled plane, and may be far from a real surface's. So may the line-up, where the crystals hardly bond.", "The joined cell has rearranged, moving an atom of Cu in Cu₃NbS₄ by 1.5 Å, and another search could end elsewhere.", "Alone, the slab of Cu₃NbS₄ has rearranged, moving an atom of Cu by 4.0 Å. Its bare levels are that slab's, and the work is measured against it.", "The joined cell is the search's own, and wasn't started again from the lower bare film, so it may not be the lowest. A lower one would have a higher work, and could have another line-up and dipole.", "The comparison with measurements had each search's own bare slabs and joined cell, so it doesn't test a work that is found this way."]}, "run_times": ["structure search with the learned potential PET-MAD and D3 (110 atoms): 391 s on 16 vCPUs (AMD EPYC).", "r²SCAN+rVV10 potentials and edges of a bulk crystal in our DFT code, 2 runs (8 to 20 atoms): 8 to 11 s each on 16 vCPUs (AMD EPYC, Intel Xeon).", "HSE06 band edges of a bulk crystal in our DFT code, 2 runs (8 to 20 atoms): 28 to 29 s each on 16 vCPUs (AMD EPYC).", "r²SCAN+rVV10 relaxation of a slab in our DFT code, 5 runs (40 to 110 atoms): 132 to 667 s each on 16 vCPUs (AMD EPYC, Intel Xeon).", "r²SCAN+rVV10 single point of a slab in our DFT code, 5 runs (40 to 110 atoms): 27 to 421 s each on 16 vCPUs (AMD EPYC, Intel Xeon).", "r²SCAN+rVV10 relaxation of the film that starts from the table's slab in our DFT code (40 atoms): 54 s on 16 vCPUs (Intel Xeon).", "r²SCAN+rVV10 single point of the film that starts from the table's slab in our DFT code (40 atoms): 40 s on 16 vCPUs (Intel Xeon).", "HSE06 band edges of LaFeO₃, at listed points and over the zone, in our DFT code (20 atoms): 39 s on 16 vCPUs (Intel Xeon).", "HSE06 band edges of Cu₃NbS₄, at listed points and over the zone, in our DFT code (8 atoms): 17 s on 16 vCPUs (AMD EPYC)."]}